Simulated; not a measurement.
{"series": "Pairs of Mg on a site of Ga with a defect on a site of Ga in β-Ga2O3, at the charge 0", "what_changes": "the partner", "about": "These values are gathered from the members' own records, and the series may have further members that aren't given here. A pair of members is compared in the methods that have both. The methods disagree on it if two put it in opposite orders, each by more than any stated margin, and it's otherwise too close to tell if one is within that margin. Signs are counted likewise. A percentage is null where the mean size is within the margin. Agreement between methods doesn't show that they're right.", "quantities": [{"quantity": "the relaxation volume, in Å³", "methods_and_checks": ["Plane-wave PAW DFT, from supercells' stresses, with each method on its own lattice. Against measurements, and as a share of their mean size, HSE06 missed the volumes of 12 dopants in Si, Ge, GaAs and diamond by 20% on average, the pressure shifts of 16 levels in Si, Ge, GaAs and InP by 19%, and the traceless dipoles of 6 defects in Si and diamond by 26%, with every clear sign right. Most of those levels' shifts are largely the band's own. No other host was checked, and so no oxide or nitride."], "members": [{"member": "Al on a site of Ga", "HSE06": 0.5, "DD-r²SCAN": 0.8, "HSEsol": 0.5}, {"member": "Be on a site of Ga", "HSE06": 0.3, "DD-r²SCAN": 0.1, "r²SCAN": 0.0}, {"member": "Ca on a site of Ga", "HSE06": 16.5, "DD-r²SCAN": 16.0, "r²SCAN": 16.2, "HSEsol": 15.7}, {"member": "Fe on a site of Ga", "HSE06": 1.8, "DD-r²SCAN": 1.9, "r²SCAN": 1.8}, {"member": "Ge on a site of Ga", "HSE06": 1.8, "DD-r²SCAN": 1.7, "r²SCAN": 1.7, "HSEsol": 1.7}, {"member": "Hf on a site of Ga", "HSE06": 10.6, "DD-r²SCAN": 10.7, "r²SCAN": 10.4, "HSEsol": 10.4}, {"member": "Si on a site of Ga", "HSE06": -1.8, "DD-r²SCAN": -1.7, "r²SCAN": -1.9, "HSEsol": -1.7}, {"member": "Sn on a site of Ga", "HSE06": 8.8, "DD-r²SCAN": 8.6, "r²SCAN": 8.8, "HSEsol": 8.6}, {"member": "Zn on a site of Ga", "HSE06": 8.4, "DD-r²SCAN": 8.3, "r²SCAN": 7.0}], "agreement": {"margin": 0.7, "all methods": {"on_each_member's_sign": {"agree": 7, "disagree": 0, "too_close_to_tell": 2}, "on_each_pair's_order": {"agree": 33, "disagree": 0, "too_close_to_tell": 3}}, "DD-r²SCAN against HSE06": {"on_each_member's_sign": {"agree": 7, "disagree": 0, "too_close_to_tell": 2}, "on_each_pair's_order": {"agree": 33, "disagree": 0, "too_close_to_tell": 3}, "mean_difference": -0.0556, "mean_absolute_difference_as_percent_of_the_mean_size": 3.4, "mean_absolute_difference_in_changes_between_members_as_percent_of_their_mean_size": 3.8}, "r²SCAN against HSE06": {"on_each_member's_sign": {"agree": 7, "disagree": 0, "too_close_to_tell": 1}, "on_each_pair's_order": {"agree": 26, "disagree": 0, "too_close_to_tell": 2}, "mean_difference": -0.3, "mean_absolute_difference_as_percent_of_the_mean_size": 4.8, "mean_absolute_difference_in_changes_between_members_as_percent_of_their_mean_size": 5.8}, "HSEsol against HSE06": {"on_each_member's_sign": {"agree": 5, "disagree": 0, "too_close_to_tell": 1}, "on_each_pair's_order": {"agree": 15, "disagree": 0}, "mean_difference": -0.2, "mean_absolute_difference_as_percent_of_the_mean_size": 3.5, "mean_absolute_difference_in_changes_between_members_as_percent_of_their_mean_size": 4.0}}}]}